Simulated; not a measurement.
{"property": "nucleation of a metal on a surface: a small cluster", "metal": "Mn", "atoms": 3, "substrate": "W(110), with half a layer of O in threefold hollows (2×1)", "series": ["Mn clusters on W(110), with half a layer of O in threefold hollows (2×1), by the number of atoms", "Clusters of 3 atoms on W(110), with half a layer of O in threefold hollows (2×1), by the metal", "Clusters of 3 Mn atoms, by the substrate"], "slab": "The slab was cut from the bulk crystal, with 4 atomic layers. The lowest 2 are held at the bulk's places. Its cell has 72 atoms.", "method": "Plane-wave PAW DFT, with a dipole correction, a 3×3 k-mesh and 0.15 eV of Gaussian smearing, from which the energies are extrapolated to none. r²SCAN+rVV10 (cutoff 570 eV) chose the structures. RPBE (510 eV) and PBEsol (510 eV) relaxed those again wherever they give a value, with no wider search. All are on r²SCAN+rVV10's lattice. In the DFT code each final energy had a search for lower electronic states with collinear spins, which doesn't try every magnetic order. There is no spin–orbit, zero-point or thermal term, and no vibrations were calculated. The free atom is in each method's lowest state, which needn't be the real atom's.", "search": "The learned potentials PET-MAD-S v1.6.0 and PET-OMat-S v1.0.0 (with D3) and a third one relaxed 530 random, grown and altered starts, and any that split or came within 4.3 Å of its periodic image was dropped. r²SCAN+rVV10 at 450 eV on a 2×2 k-mesh shifted off Γ began to relax 9 of their low structures, and went on with 4, of which 1 had the full settings. A potential also chose some of the relaxations' steps, but every structure here ends on DFT's own forces (at most 0.06 eV/Å, or 0.08 in the other relaxed methods).", "definitions": "On the learned potentials most of this metal's clusters break bonds of this surface, so flat and heaped ones aren't compared. The energies are of the lowest structure that was met by relaxing clusters onto the surface, and include any reaction, so the binding against free atoms is only a lower bound. A positive binding is a gain.", "known_errors": "This method missed our own marks against measurements. In r²SCAN+rVV10, dimers' binding on metals had a median error of 47% (0.09 eV; always guessing the measured median gives 34%), too strong in 6 of 14, with the right sign in 10 of 11 changes over 0.1 eV. Lone atoms' binding, nearly all on metals, had a median error of 26% (0.53 eV; always guessing the measured median gives 15%), too strong in 21 of 26, with the right sign in 48 of 62 changes over 0.1 eV. Whether the flat cluster of six is the lower gave the observed wetting in 50 of 59 pairs, and wrongly said 'wets' in 9 and 'does not wet' in 0, while guessing that metals alone are wetted gets 50. No nitride, silica or passivated face was among these. A search of twice the effort from another seed, on 5 random pairs of this sort, ended over 0.1 eV lower for 3 of 10 structures and as much higher for 1 (by at most 0.6 eV, or 4% of that one's binding against free atoms).", "doubts": ["Some of these results are doubtful; see the notes after them."], "energies_eV": {"binding per atom, against lone adatoms": {"r²SCAN+rVV10": 0.47, "RPBE": 0.57, "PBEsol": 0.65}, "binding per atom, against free atoms": {"r²SCAN+rVV10": 3.19, "RPBE": 2.74, "PBEsol": 3.77}}, "agreement_on_the_sign": {"binding per atom, against lone adatoms": "all 3 methods agree"}, "structures_in_r²SCAN+rVV10": {"surface_cell_ang": [[10.95, 0.0], [-3.65, 10.32]], "lowest": {"shape": "planar", "distances_between_neighbours_ang": [2.66, 2.7, 3.11], "each_atom's_nearest_in_the_slab_ang": ["O 1.91, O 1.96", "O 1.93, O 2.00", "O 1.85, O 1.86"], "heights_over_the_clean_slab's_highest_atom_but_H_ang": [1.08, 1.09, 1.09], "slab_bonds_parted": {"O–W": 3}, "largest_move_of_a_slab_atom_but_H_ang": 2.65, "bader_charge_e": 2.76, "atoms'_Hirshfeld_moments_muB": [4.0, -4.0, -3.6], "moment_of_the_cell_muB": -3.7, "work_function_eV": 4.11, "binding_within_the_cluster_lifted_off_and_frozen_eV": 1.89, "binding_of_that_frozen_cluster_to_the_slab_eV": 7.68, "distance_to_its_periodic_image_ang": 8.2, "atoms_from_its_middle_ang": ["Mn 0.27 1.69 -0.01", "Mn -1.49 -0.88 0.00", "Mn 1.22 -0.80 0.00"], "nearest_slab_atoms_ang": ["O 2.46 -1.81 -0.93", "O -0.12 0.08 0.95", "O 0.59 3.37 -0.96", "O -3.03 -1.75 -0.93", "W -2.70 -0.10 -2.28", "W -0.92 2.54 -2.29", "W -0.05 -0.04 -2.29", "W 2.77 -0.04 -2.22", "W 0.85 -2.59 -2.24", "W -1.75 -2.72 -2.24", "W 1.92 2.49 -2.30", "O -4.07 0.84 -1.08"]}}, "lone_adatom": {"binding_against_the_free_atom_eV": {"r²SCAN+rVV10": 2.72, "RPBE": 2.17, "PBEsol": 3.12}, "in_r²SCAN+rVV10": {"each_atom's_nearest_in_the_slab_ang": ["O 2.14"], "heights_over_the_clean_slab's_highest_atom_but_H_ang": [0.93], "largest_move_of_a_slab_atom_but_H_ang": 0.15, "bader_charge_e": 0.64, "atoms'_Hirshfeld_moments_muB": [4.5], "moment_of_the_cell_muB": 4.1, "work_function_eV": 4.49}}, "free_atom's_unpaired_electrons": {"r²SCAN+rVV10": 5.0, "RPBE": 5.0, "PBEsol": 5.0}, "clean_slab_in_r²SCAN+rVV10": {"work_function_eV": 5.13}, "other_runs": "Those of the lone adatom, the clean slab and the other references are in this pair's record of two atoms, and each smaller cluster's in its own.", "notes_on_the_results": {"doubts": ["On the learned potentials, bonds of the slab parted under 53% of the clusters of four that were let down on it. Such structures are many, so a lower one may well have been missed, for the lone adatom too."]}, "run_times": ["relaxations with a learned potential, and not DFT, 2 runs (75 atoms): 5 to 7 s each on one shared H100.", "search for a cluster's structures on the learned potential PET-MAD-S v1.6.0 (75 atoms): 724 s on 8 vCPUs (AMD EPYC).", "search for a cluster's structures on the learned potential PET-OMat-S v1.0.0 (75 atoms): 935 s on 8 vCPUs (AMD EPYC).", "r²SCAN+rVV10 points of a first look at a cluster, in the DFT code, 3 runs (75 atoms): 16 to 17 s each on one H100.", "r²SCAN+rVV10 points of a first look at a cluster (first steps chosen on PET-MAD-S v1.6.0, corrected to them), in the DFT code, 5 runs (75 atoms): 25 to 34 s each on one H100.", "r²SCAN+rVV10 points of a first look at a cluster (first steps chosen on PET-OMat-S v1.0.0, corrected to them), in the DFT code (75 atoms): 23 s on one H100.", "r²SCAN+rVV10 points that relax a cluster (first steps chosen on PET-MAD-S v1.6.0, corrected to them), in the DFT code, 4 runs (75 atoms): 32 to 58 s each on one H100.", "r²SCAN+rVV10 points that relax a cluster, with the search for lower states (first steps chosen on PET-MAD-S v1.6.0, corrected to them), in the DFT code (75 atoms): 79 s on one H100.", "RPBE points that relax a cluster, with the search for lower states (first steps chosen on PET-MAD-S v1.6.0, corrected to them), in the DFT code (75 atoms): 111 s on one H100.", "PBEsol points that relax a cluster, with the search for lower states (first steps chosen on PET-MAD-S v1.6.0, corrected to them), in the DFT code (75 atoms): 131 s on one H100.", "r²SCAN+rVV10 single points of a cluster lifted off its slab, with the search for lower states, in the DFT code (3 atoms): 11 s on one H100."]}